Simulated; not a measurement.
{"film": "amorphous In–Zn oxide (In:Zn = 2:1)", "defect": "an oxygen vacancy", "series": "Oxygen vacancies in amorphous In–Zn oxide (In:Zn = 2:1), from site to site", "method": "Plane-wave PAW DFT in our DFT code, at the one k-point (¼, ¼, ¼) and at the film's own fixed lattice. r²SCAN found the structures, with the middle of a smooth cutoff at 330 eV in the searches and then at 540 eV. HSE06, DD-PBE0 and HISS are single points at those structures, at 510 eV. DD-PBE0 has 1/ε∞ = 0.246 of exact exchange, by the film's calculated ε∞, and HISS is a double range-separated hybrid. An even number of electrons was relaxed without spin, and then tested for a lower magnetic state in r²SCAN, but in the hybrids only at saddles with a narrow gap. \"HSE06, relaxed\" is no single point, but has each structure converged again in HSE06. At each charge DFT relaxed starting structures about the site, and for a full shell that stayed there a learned potential proposed more. The lowest form at the site was taken, which needn't be the lowest in the cell. Where hops were searched, it then settled, step by step, into any lower minimum that it reaches with its electrons kept, either over less than 0.2 eV or, if that minimum is no hop away, by a way no higher than its lowest hop. Values are for the settled form unless they say otherwise. A vacancy lies at that O site of the perfect film which is left over when all O are matched to those by the least movement, so it can move while trapped electrons stay on some of the same metals. An ionised one often settles at another site, and its main level then includes that move. Annealing, which wasn't done, would let an ionised one find lower sites and the glass close up further about it, and so raise its levels. A hop moves an O or H by over 1.5 Å to another site, or changes what an H is bonded to. It keeps any trapped electrons at every minimum and saddle on its way, and in r²SCAN has a barrier back of at least 0.15 eV. Its barrier is r²SCAN's highest saddle over the start, with no zero-point energy or correction for images. Where it has several, those within 0.1 eV of that one were tested too, and some lower ones, as where its prefactor is large. Its rate adds the waiting time over any of them that lengthens the wait by a quarter or more in some method. An untested one may still be the slowest. A rate is along that one way, and counts no time in any minimum but the start. A hop's end may fall further. A single hop may be undone, so these aren't the activation energies of diffusion. Climbing-image nudged elastic bands (NEBs) ran towards the likeliest neighbouring minima. A saddle was sought at each hump, and any that converged was relaxed down both sides, until saddles, or NEBs with no hump, joined the two ends, or a few rounds had run. The lowest hops found are given, with each sort of end in turn. Rates are from harmonic transition-state theory with quantum modes and no thermal expansion, times Skodje and Truhlar's tunnelling factor for a parabolic barrier. A prefactor is one saddle's rate divided by exp(−barrier/kT), so it includes the zero-point energy, which the barrier leaves out. Every method's rate has r²SCAN's prefactor, in which any other mode within 15 cm⁻¹ of zero counts as 15. The modes are the whole cell's, at the lower cutoff. Structures and charges are r²SCAN's. In, Ga and Zn count as bonded to O within 2.65, 2.35 and 2.5 Å, and to H within 2.45, 2.2 and 2.25. A bond to O is broken or made if it passes that by 0.15 Å on both sides. Coordinates are in Å from the O, the vacant site, the H or the middle of two H.", "film's_making": "The film is modelled by 8 cubic, periodic and stoichiometric cells of 168 atoms, with no surface and no hydrogen of their own. A learned potential cooled each from a melt, at 30 K/ps from 1,900 to 700 K, at no pressure. Most compositions were cooled more slowly, but those like this one then tend to crystallise. r²SCAN relaxed the cells to zero pressure, though a cube keeps a shear stress of about 1 GPa, and aged them: it put a vacancy (neutral, and +2) or a proton at each O, or a hydride beside each metal atom, relaxed, undid that and relaxed again, and kept any form that was over 0.04 eV lower with no O–O or metal–metal bond. A wider search can still find lower ones. A sputtered or ALD film isn't made so, and its structure may differ.", "known_errors": "At 34 sites r²SCAN's search was repeated with twice the effort and another seed. Of their 50 lowest barriers, 37 stayed within 0.05 eV. The rest moved by a median of 24%, and three several-fold, mostly as the defect began in another form. At the full cutoff and with opposite finite differences, 12 hops' r²SCAN prefactors moved by 0.08 of a decade (root mean square; 20%), but the harmonic approximation itself wasn't tested. Converged again in cells eight times as large, in r²SCAN at the lower cutoff, 61 barriers moved by 0.10 eV (root mean square; 12% of their mean), and most where the defect rearranges the film widely. Nine more had saddles whose filled level lay over r²SCAN's conduction edge or within 0.3 eV of it, and at least four of those ionised. Even with their electrons kept at the defect, the nine fell by 25% on average (17% in HSE06 at those structures), and two by over 75%. At the same structures, 31 r²SCAN barriers differed in VASP by 0.05 eV (root mean square; 6%). Against the RPA at the same structures, 36 barriers of defects with H were on average 12% lower in r²SCAN, and 7 to 8% in HSE06 and DD-PBE0, while HISS's scattered by 12%. For 24 of bare vacancies, the root mean square difference was 5% in HSE06 and DD-PBE0, 10% in r²SCAN and 14% in HISS. ", "lab_check": "We found no measured barrier or rate that is known to be this defect's, so these values are unchecked. Models of films' anneals and transistors' drift that were built on like calculations have missed their tests against measurements.", "cell": {"atoms": "In48 Zn24 O96", "side_Å": 13.05, "film's_density_g/cm³": 6.48}, "site": "cell 1, site 102 (In3), an O that was chosen at random, apart from its cell's others", "charges": [{"charge": "+2", "start": {"vacant_O_site_in_the_perfect_film,_which_isn't_the_chosen_one": {"its_metals_(and_how_many_O_each_has)": "Zn at 1.94 Å (4 O), In at 2.15 Å (6 O), In at 2.19 Å (6 O), In at 2.42 Å (6 O)", "Bader_charge_e": -1.28, "electron's_potential_energy_over_the_mean_at_O_eV": 0.25}}, "search": "20 relaxations at neighbouring places, 64 NEBs and 66 saddles, after pooling with another search in this cell", "hops": [{"hop": "the vacancy moves", "saddles_on_the_way": 1, "film's_change": {"furthest_move": "O by 2.76 Å", "move_over_0.5_Å": "5 O and 1 Zn", "bonds_broken": "3 In–O and 5 Zn–O", "bonds_made": "2 In–O and 2 Zn–O"}, "saddle": {"its_unstable_mode_moves_most": "O", "moving_O's_metals": "In at 2.10 Å (5 O), Zn at 2.17 Å (5 O), In at 2.42 Å (6 O), Zn at 2.49 Å (5 O)", "atoms_within_3.5_Å_of_the_moving_O_xyz": "O 0.00 0.00 0.00; In 2.04 -0.49 0.03; Zn -0.54 1.40 -1.56; In -2.35 -0.51 -0.27; Zn -0.51 -0.76 2.32; O -2.02 1.71 -0.06; O -1.45 -0.40 -2.18; In -0.33 2.46 1.10; In -0.03 -1.91 -2.01; O 2.22 0.99 1.59; O -0.38 1.11 2.68; O 1.86 -1.07 -1.99; O -2.45 -0.84 1.75; O 1.03 -1.99 2.29; O 1.26 2.52 -2.06", "imaginary_wavenumber_cm⁻¹": 109}, "end": {"metals_about_the_emptied_site": "In3Zn2"}, "end_over_the_start_eV": {"r²SCAN": 0.17, "HSE06": -0.01, "DD-PBE0": 0.0, "HISS": -0.22, "HSE06, relaxed": -0.01}, "barrier_eV": {"r²SCAN": 0.59, "HSE06": 0.56, "DD-PBE0": 0.56, "HISS": 0.55, "HSE06, relaxed": 0.56}, "barrier's_range_across_methods": {"eV": 0.04, "percent_of_their_mean": 7}, "zero-point_change_eV": 0.0, "rates": {"100 °C": {"prefactor_THz": 26.0, "log10_of_the_rate_per_second": {"r²SCAN": 5.4, "HSE06": 5.9, "DD-PBE0": 5.9, "HISS": 6.0, "HSE06, relaxed": 5.9}, "range_in_decades": 0.6}, "250 °C": {"prefactor_THz": 27.0, "log10_of_the_rate_per_second": {"r²SCAN": 7.7, "HSE06": 8.0, "DD-PBE0": 8.1, "HISS": 8.1, "HSE06, relaxed": 8.1}, "range_in_decades": 0.4}, "400 °C": {"prefactor_THz": 28.0, "log10_of_the_rate_per_second": {"r²SCAN": 9.0, "HSE06": 9.3, "DD-PBE0": 9.3, "HISS": 9.3, "HSE06, relaxed": 9.3}, "range_in_decades": 0.3}}}, {"hop": "the vacancy moves", "saddles_on_the_way": 4, "at_the_highest": "a rearrangement on the way", "film's_change": {"furthest_move": "O by 2.57 Å", "move_over_0.5_Å": "5 O, 4 In and 1 Zn", "bonds_broken": "6 In–O and 3 Zn–O", "bonds_made": "8 In–O and 3 Zn–O"}, "saddle": {"its_unstable_mode_moves_most": "In", "moving_O's_metals": "In at 2.09 Å (5 O), Zn at 2.13 Å (5 O), In at 2.21 Å (5 O)", "atoms_within_3.5_Å_of_the_moving_O_xyz": "O 0.00 0.00 0.00; In 0.32 -0.64 1.97; Zn -1.62 1.38 -0.01; In 0.55 -0.63 -2.04; O 0.04 2.70 -0.46; In 1.99 1.99 0.07; O 2.18 0.81 -1.77; O -1.72 -1.23 2.07; In -2.11 -2.07 -0.12; O -2.96 -0.22 -0.36; O -1.34 -1.74 -2.08; O -0.64 0.88 -2.95; O 0.70 1.08 3.14; O 2.03 -1.80 2.10; O 3.11 0.84 1.36", "imaginary_wavenumber_cm⁻¹": 72}, "end": {"metals_about_the_emptied_site": "In3"}, "end_over_the_start_eV": {"r²SCAN": 0.3, "HSE06": 0.44, "DD-PBE0": 0.43, "HISS": 0.58, "HSE06, relaxed": 0.45}, "barrier_eV": {"r²SCAN": 0.74, "HSE06": 0.89, "DD-PBE0": 0.88, "HISS": 1.12, "HSE06, relaxed": 0.89}, "barrier's_range_across_methods": {"eV": 0.38, "percent_of_their_mean": 42}, "zero-point_change_eV": -0.09, "rates": {"100 °C": {"prefactor_THz": 870.0, "log10_of_the_rate_per_second": {"r²SCAN": 5.0, "HSE06": 2.9, "DD-PBE0": 3.0, "HISS": -0.1, "HSE06, relaxed": 3.0}, "range_in_decades": 5.1}, "250 °C": {"prefactor_THz": 630.0, "log10_of_the_rate_per_second": {"r²SCAN": 7.7, "HSE06": 6.2, "DD-PBE0": 6.3, "HISS": 4.1, "HSE06, relaxed": 6.3}, "range_in_decades": 3.7}, "400 °C": {"prefactor_THz": 550.0, "log10_of_the_rate_per_second": {"r²SCAN": 9.2, "HSE06": 8.1, "DD-PBE0": 8.1, "HISS": 6.4, "HSE06, relaxed": 8.1}, "range_in_decades": 2.8}}}, {"hop": "the vacancy moves", "saddles_on_the_way": 4, "film's_change": {"furthest_move": "O by 1.51 Å", "move_over_0.5_Å": "1 O and 2 In", "bonds_broken": "4 In–O", "bonds_made": "5 In–O"}, "saddle": {"its_unstable_mode_moves_most": "O", "moving_O's_metals": "Zn at 1.98 Å (4 O), In at 2.19 Å (5 O), In at 2.33 Å (6 O)", "atoms_within_3.5_Å_of_the_moving_O_xyz": "O 0.00 0.00 0.00; Zn -1.88 -0.43 -0.45; In 2.15 0.09 -0.40; In -1.03 0.42 2.05; In 0.12 2.75 -0.17; O -1.53 2.11 0.93; O 1.90 2.00 0.68; In 0.89 -2.45 1.22; O 0.95 -0.94 2.74; O -2.98 -0.36 1.19; O 0.72 -3.06 -0.75; In -0.59 1.02 -3.01; O -2.41 0.34 -2.13; O 2.89 -1.37 0.82; O 2.31 -1.11 -2.26", "imaginary_wavenumber_cm⁻¹": 99}, "end": {"metals_about_the_emptied_site": "In3"}, "end_over_the_start_eV": {"r²SCAN": 0.74, "HSE06": 0.78, "DD-PBE0": 0.78, "HISS": 0.9, "HSE06, relaxed": 0.78}, "barrier_eV": {"r²SCAN": 0.94, "HSE06": 1.02, "DD-PBE0": 1.02, "HISS": 1.18, "HSE06, relaxed": 1.02}, "barrier's_range_across_methods": {"eV": 0.24, "percent_of_their_mean": 24}, "zero-point_change_eV": -0.06, "other_saddles_that_slow_it": [{"over_r²SCAN's_highest_eV": {"r²SCAN": -0.05, "HSE06": -0.03, "DD-PBE0": -0.03, "HISS": -0.02}, "imaginary_wavenumber_cm⁻¹": 56, "zero-point_change_eV": -0.05, "prefactor_THz": {"100 °C": 44.0, "250 °C": 38.0, "400 °C": 36.0}}, {"over_r²SCAN's_highest_eV": {"r²SCAN": -0.07, "HSE06": -0.04, "DD-PBE0": -0.04, "HISS": -0.02}, "imaginary_wavenumber_cm⁻¹": 43, "zero-point_change_eV": -0.05, "prefactor_THz": {"100 °C": 18.0, "250 °C": 15.0, "400 °C": 14.0}}], "rates": {"100 °C": {"prefactor_THz": 110.0, "log10_of_the_rate_per_second": {"r²SCAN": 1.0, "HSE06": -0.3, "DD-PBE0": -0.3, "HISS": -2.7, "HSE06, relaxed": -0.3}, "range_in_decades": 3.7}, "250 °C": {"prefactor_THz": 95.0, "log10_of_the_rate_per_second": {"r²SCAN": 4.4, "HSE06": 3.5, "DD-PBE0": 3.5, "HISS": 1.8, "HSE06, relaxed": 3.5}, "range_in_decades": 2.7}, "400 °C": {"prefactor_THz": 89.0, "log10_of_the_rate_per_second": {"r²SCAN": 6.3, "HSE06": 5.6, "DD-PBE0": 5.6, "HISS": 4.2, "HSE06, relaxed": 5.6}, "range_in_decades": 2.1}}, "notes": ["Its rates count the other saddles given too, while the barrier and the prefactor beside them are those of r²SCAN's highest alone. A height over it is from single points at both saddles, as the search left them, with spin tested only at a narrow gap. Relaxed HSE06 takes HSE06's."]}]}, {"charge": "0", "start": {"vacant_O_site_in_the_perfect_film": {"its_metals_(and_how_many_O_each_has)": "In at 2.06 Å (5 O), In at 2.07 Å (5 O), In at 2.11 Å (6 O)", "Bader_charge_e": -1.28, "electron's_potential_energy_over_the_mean_at_O_eV": 0.54}, "trapped_electrons": {"of_the_highest_filled_level": "In with 4 O has 17% (and gains 0.59 e), In with 4 O has 13% (and gains 0.40 e), In with 5 O has 4% (and gains 0.17 e)", "closest_of_those_metals": "In–In at 2.83 Å, against 3.18 in the perfect film"}}, "search": "12 relaxations at neighbouring places, 11 NEBs and 11 saddles", "ionising": "It can give electrons to the conduction band. In r²SCAN the lowest such way found has its top 0.17 eV over the start. That is only an upper bound, and has no rate, since the band lies well over its true edge at this k-point.", "hops": "None with a converged saddle and its electrons trapped all the way was found within about 3.5 eV, which doesn't show that there is none."}], "note_on_the_runs": "A run of rough relaxations has up to four, with the time of all and the steps of the longest.", "run_times": ["rough r²SCAN relaxations of a search, in our DFT code, 10 runs (167 atoms): 337 to 1,200 s each on 4 vCPUs (AMD EPYC, Intel Xeon).", "rough r²SCAN bands, with their saddles and descents, in our DFT code, 75 runs (167 atoms): 100 to 1,693 s each on 8 vCPUs (AMD EPYC, AMD EPYC 9755, Intel Xeon).", "a rough r²SCAN saddle and its descents, in our DFT code, 2 runs (167 atoms): 331 to 365 s each on 4 vCPUs (AMD EPYC, AMD EPYC 9755).", "r²SCAN saddle search and single point, in our DFT code, 4 runs (167 atoms): 189 to 418 s each on 8 vCPUs (AMD EPYC, AMD EPYC 9755).", "single points in HSE06, DD-PBE0, HISS, with the search for lower states, in our DFT code, 5 runs (167 atoms): 37 to 54 s each on one H100.", "HSE06 saddle search and single point, in our DFT code, 2 runs (167 atoms): 30 to 39 s each on one H100.", "r²SCAN relaxation and single point, in our DFT code, 3 runs (167 atoms): 168 to 400 s each on 8 vCPUs (AMD EPYC, AMD EPYC 9755, Intel Xeon).", "HSE06 relaxation and single point, in our DFT code, 3 runs (167 atoms): 21 to 28 s each on one H100.", "the whole cell's rough r²SCAN force constants, by finite differences, in our DFT code, 6 runs (167 atoms): 163 to 189 s each on one H100.", "single points in HSE06, DD-PBE0, HISS, with the search for lower states, in our DFT code (167 atoms): 51 s on one H200.", "HSE06 saddle search and single point, in our DFT code (167 atoms): 33 s on one H200.", "the whole cell's rough r²SCAN force constants, by finite differences, in our DFT code (167 atoms): 162 s on one H200.", "single points in r²SCAN, HSE06, DD-PBE0, HISS, with the search for lower states, in our DFT code, 5 runs (167 atoms): 39 to 51 s each on one H100."]}